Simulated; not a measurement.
{"formula": "AgTh2(PO4)3", "space_group": "Cc", "property": "orbital make-up of the electronic states", "method": {"name": "r²SCAN, with Löwdin's projections of the states", "program": "our DFT code", "known_error": "In our tests on 61 crystals, our DFT code and VASP agreed within 0.05 eV on a centre and 1 point on a share nine times in ten, but another choice of orbitals often changes a share by 10 to 60% of itself, and typically moves a centre by 0.1 eV, or by 0.3 for an early metal's d and 0.7 for a metal's p."}, "notes": ["Our DFT code projects the states on free atoms' orbitals, made orthogonal by Löwdin's method, and our own script averages over energy, so counts and shares are approximate.", "A shell's centre is the mean energy of the middle 80% of its filled states, over all its element's atoms, and its marks are the means around their 10% and 90% points. Its count includes its share of the bonds, so a formally empty shell has one too.", "What a shell has below the lowest energy that is counted, as in the 2s bands of N, O and F, is left out, so its count can be short.", "Energies are from the valence-band top, and states are counted down to −12 eV. A shell may have gaps between its marks, so its centre is a mean and needn't be a level. Weight in a distant band can pull a mark far out, and the centre too.", "The shares of the highest filled and the lowest empty state are means over any states that are degenerate with them. Those within 0.3 eV can differ, since a flatter band nearby can outweigh that state.", "In reality the 5f states of Th are much changed by spin–orbit coupling and by correlation, which are left out, so their figures are only a rough guide.", "The d shell of Th is wide enough to take in part of the neighbours' states, so its weight in the filled states can be too high.", "The f shell of Th is empty in the free atom, so its count is mixed in from other states, and its weight in the filled states depends much on the projection.", "r²SCAN puts the empty f levels of Th too low, so their share of the lowest empty states can be too high.", "These states are calculated without spin–orbit coupling, which would split Th 5f and Th 6d.", "The remaining notes are on the crystal's structure and ground state.", "r²SCAN puts Cu's and Ag's filled d levels too high, so such a compound's gap is typically 0.8 to 1.5 eV too narrow, and can close."], "caution": "Some of these results are doubtful; see the notes after them.", "structure": {"cell": {"a": 17.494, "b": 6.818, "c": 8.164, "beta": 100.72}, "sites": [["Ag", "4a", 0.006, 0.0919, -0.0125], ["Th", "4a", 0.1247, 0.4054, 0.6497], ["Th", "4a", 0.319, 0.0904, 0.5761], ["P", "4a", 0.1604, 0.0861, 0.3051], ["P", "4a", 0.2814, 0.4151, 0.9266], ["P", "4a", 0.4738, 0.1009, 0.8505], ["O", "4a", 0.002, 0.257, 0.4952], ["O", "4a", 0.0413, 0.4507, 0.8643], ["O", "4a", 0.1091, 0.0964, 0.7787], ["O", "4a", 0.1239, 0.2527, 0.1923], ["O", "4a", 0.173, 0.1471, 0.4918], ["O", "4a", 0.1954, 0.459, 0.9418], ["O", "4a", 0.2449, 0.0445, 0.285], ["O", "4a", 0.2685, 0.3505, 0.7399], ["O", "4a", 0.3143, 0.2481, 0.0408], ["O", "4a", 0.3312, 0.4008, 0.4536], ["O", "4a", 0.3969, 0.0045, 0.3629], ["O", "4a", 0.4544, 0.1959, 0.6773]], "relaxed_in": "r²SCAN", "starting_structure": "a guess, made by putting other elements into another crystal's structure, and relaxing or resizing it with learned potentials"}, "values": {"filled_shells": {"Ag 4d": {"electrons_per_atom": 10.0, "centre_eV": -0.59, "lower_mark_eV": -2.1, "upper_mark_eV": -0.1}, "Th 6d": {"electrons_per_atom": 1.3, "centre_eV": -4.36, "lower_mark_eV": -7.0, "upper_mark_eV": -1.8}, "Th 5f": {"electrons_per_atom": 0.5, "centre_eV": -3.03, "lower_mark_eV": -6.1, "upper_mark_eV": -1.1}, "P 3p": {"electrons_per_atom": 1.0, "centre_eV": -5.51, "lower_mark_eV": -6.2, "upper_mark_eV": -3.4}, "O 2p": {"electrons_per_atom": 4.9, "centre_eV": -3.21, "lower_mark_eV": -6.3, "upper_mark_eV": -1.0}}, "shares_within_0.3_eV_of_the_valence_band_top_percent": {"Ag 4d": 73, "O 2p": 23, "the rest": 2}, "shares_within_0.3_eV_of_the_conduction_band_bottom_percent": {"Th 5f": 17, "O 2p": 5, "Th 6d": 3, "the rest": 75}, "shares_of_the_highest_filled_state_percent": {"Ag 4d": 71, "O 2p": 27, "the rest": 2}, "shares_of_the_lowest_empty_state_percent": {"Th 5f": 9, "O 2p": 4, "Th 6d": 2, "the rest": 85}}, "ground_state": {"method": "r²SCAN", "program": "our DFT code", "energy_above_hull_meV_per_atom": 0, "magnetic_order": "none"}, "notes_on_the_results": {"notes": ["The rest of the states lies in shells that aren't named, such as most elements' outer s, or in no orbital, as between the atoms. At the conduction-band bottom it is so large that the named shells are a poor description. Most metals' empty p shells aren't projected on, so their neighbours' counts and shares take in part of that weight."]}, "run_times": {"this_property": ["Our DFT code, r²SCAN single point with density of states (36 atoms, 48 k-points, 567-point k-mesh for the density of states): 1.9 min on 16 vCPUs (AMD EPYC)."]}}